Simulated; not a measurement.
{"formula": "Li6WP4", "space_group": "P6_3mc", "property": "Bader charges", "method": {"name": "r²SCAN, with Bader's analysis of the density", "program": "our DFT code", "known_error": "In our tests on over 100 crystals, our DFT code's and VASP's mean charges of an element differed by 0.01 e in the median, and by about 0.3 e at most, in perchlorates, where our DFT code's match a calculation with all the electrons."}, "notes": ["Sites are numbered by element in the order of the structure's list, and are given only where an element's atoms differ by 0.05 e or more.", "A Bader charge is not an oxidation state: in a salt it's usually smaller, and in an alloy it also counts how the atoms share the space.", "Our own script averages the atoms' charges, and gives any maximum of the density on a bond between two like atoms of a non-metal or metalloid to those atoms.", "The values leave out spin–orbit coupling.", "The remaining notes are on the crystal's structure and ground state.", "The gap in r²SCAN is typically 20 to 30% too narrow, by our tests."], "values": {"mean_charges_e": {"Li": 0.88, "W": 0.95, "P": -1.55}, "charges_of_unlike_sites_e": {"P1": -1.62, "P2": -1.53}, "mean_basin_volumes_Å3": {"Li": 3.8, "W": 17.4, "P": 38.3}}, "structure": {"cell": {"a": 8.299, "c": 6.503}, "sites": [["Li", "6c", 0.1555, 0.8445, 0], ["Li", "6c", 0.4643, 0.5357, 0.3445], ["W", "2b", "1/3", "2/3", 0.7194], ["P", "2b", "1/3", "2/3", 0.0719], ["P", "6c", 0.1827, 0.8173, 0.6093]], "relaxed_in": "r²SCAN", "starting_structure": "a guess, made by putting other elements into another crystal's structure, and relaxing or resizing it with learned potentials"}, "ground_state": {"method": "r²SCAN", "program": "our DFT code", "energy_above_hull_meV_per_atom": 9, "magnetic_order": "none"}, "run_times": {"this_property": ["Our DFT code, r²SCAN single point with Bader charges (22 atoms, 150 k-points): 65 s on 4 vCPUs (Intel Xeon)."]}}